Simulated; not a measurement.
{"formula": "La3AsTe6", "space_group": "Cmc2_1", "property": "orbital make-up of the electronic states", "method": {"name": "r²SCAN+rVV10, with Löwdin's projections of the states", "program": "our DFT code", "known_error": "In our tests on 61 crystals, our DFT code and VASP agreed within 0.05 eV on a centre and 1 point on a share nine times in ten, but another choice of orbitals often changes a share by 10 to 60% of itself, and typically moves a centre by 0.1 eV, or by 0.3 for an early metal's d and 0.7 for a metal's p."}, "notes": ["Our DFT code projects the states on free atoms' orbitals, made orthogonal by Löwdin's method, and our own script averages over energy, so counts and shares are approximate.", "A shell's centre is the mean energy of the middle 80% of its filled states, over all its element's atoms, and its marks are the means around their 10% and 90% points. Its count includes its share of the bonds, so a formally empty shell has one too.", "Energies are from the valence-band top, and states are counted down to −12 eV, or −17 for La 5d, As 4s, As 4p, Te 5s and Te 5p. A shell may have gaps between its marks, so its centre is a mean and needn't be a level. Weight in a distant band can pull a mark far out, and the centre too.", "The shares of the highest filled and the lowest empty state are means over any states that are degenerate with them. Those within 0.3 eV can differ, since a flatter band nearby can outweigh that state.", "The rest of the states lies in shells that aren't named, such as most elements' outer s, or in no orbital, as between the atoms. Most metals' empty p shells aren't projected on, so their neighbours' counts and shares take in part of that weight.", "The d shell of La is wide enough to take in part of the neighbours' states, so its weight in the filled states can be too high.", "The f shell of La is empty in the free atom, so its count is mixed in from other states, and its weight in the filled states depends much on the projection.", "r²SCAN puts the empty f levels of La too low, so their share of the lowest empty states can be too high.", "These states are calculated without spin–orbit coupling, which would split Te 5p.", "The remaining notes are on the crystal's structure and ground state.", "Without spin–orbit coupling, a narrow gap in r²SCAN+rVV10 of a compound of Sb, Te, Hg or Tl can be too wide as well as too narrow."], "caution": "The crystal's structure or ground state is in some doubt; see the notes after the results.", "structure": {"cell": {"a": 12.329, "b": 15.305, "c": 7.655}, "sites": [["La", "4a", 0, 0.0986, 0], ["La", "8b", 0.1804, 0.4017, 0.1098], ["As", "4a", 0, 0.3186, 0.6358], ["Te", "4a", 0, 0.2674, 0.2751], ["Te", "4a", 0, 0.4818, 0.8456], ["Te", "8b", 0.163, 0.2427, 0.8055], ["Te", "8b", 0.1633, 0.0344, 0.3048]], "relaxed_in": "r²SCAN+rVV10", "starting_structure": "a guess, made by putting other elements into a known structure and scaling its cell"}, "values": {"filled_shells": {"La 5d": {"electrons_per_atom": 1.9, "centre_eV": -2.51, "lower_mark_eV": -8.8, "upper_mark_eV": -0.7}, "La 4f": {"electrons_per_atom": 0.2, "centre_eV": -1.11, "lower_mark_eV": -3.6, "upper_mark_eV": -0.3}, "As 4s": {"electrons_per_atom": 1.9, "centre_eV": -10.73, "lower_mark_eV": -12.8, "upper_mark_eV": -3.5}, "As 4p": {"electrons_per_atom": 2.9, "centre_eV": -3.83, "lower_mark_eV": -8.4, "upper_mark_eV": -1.8}, "Te 5s": {"electrons_per_atom": 1.7, "centre_eV": -10.32, "lower_mark_eV": -11.5, "upper_mark_eV": -8.8}, "Te 5p": {"electrons_per_atom": 4.5, "centre_eV": -1.91, "lower_mark_eV": -3.7, "upper_mark_eV": -0.5}}, "shares_within_0.3_eV_of_the_valence_band_top_percent": {"Te 5p": 79, "La 5d": 8, "La 4f": 4, "As 4s": 4, "As 4p": 2, "Te 5s": 1, "the rest": 2}, "shares_within_0.3_eV_of_the_conduction_band_bottom_percent": {"La 5d": 31, "As 4p": 31, "Te 5p": 26, "La 4f": 4, "Te 5s": 2, "As 4s": 1, "the rest": 6}, "shares_of_the_highest_filled_state_percent": {"Te 5p": 81, "La 5d": 5, "As 4s": 5, "La 4f": 4, "As 4p": 2, "Te 5s": 1, "the rest": 3}, "shares_of_the_lowest_empty_state_percent": {"La 5d": 36, "As 4p": 30, "Te 5p": 24, "La 4f": 3, "Te 5s": 2, "As 4s": 1, "the rest": 5}}, "ground_state": {"method": "r²SCAN+rVV10", "program": "our DFT code", "energy_above_hull_meV_per_atom": 156, "magnetic_order": "none"}, "notes_on_the_results": {"notes": ["The remaining notes are on the crystal's structure and ground state.", "The crystal's relaxation moved far from the starting structure."]}, "run_times": {"this_property": ["Our DFT code, r²SCAN+rVV10 single point with density of states (20 atoms, 36 k-points, 288-point k-mesh for the density of states): 3.0 min on 16 vCPUs (AMD EPYC)."]}}